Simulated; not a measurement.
{"formula": "Mg2Ni3Si2", "space_group": "Pmma", "property": "orbital make-up of the electronic states", "method": {"name": "r²SCAN, with Löwdin's projections of the states", "program": "our DFT code", "known_error": "In our tests on 61 crystals, our DFT code and VASP agreed within 0.05 eV on a centre and 1 point on a share nine times in ten, but another choice of orbitals often changes a share by 10 to 60% of itself, and typically moves a centre by 0.1 eV, or by 0.3 for an early metal's d and 0.7 for a metal's p."}, "notes": ["Our DFT code projects the states on free atoms' orbitals, made orthogonal by Löwdin's method, and our own script averages over energy, so counts and shares are approximate.", "A shell's centre is the mean energy of the middle 80% of its filled states, over all its element's atoms, and its marks are the means around their 10% and 90% points. Its count includes its share of the bonds, so a formally empty shell has one too.", "Energies are from the Fermi level, and states are counted down to −12 eV, or −17 for Si 3p. A shell may have gaps between its marks, so its centre is a mean and needn't be a level. Weight in a distant band can pull a mark far out, and the centre too.", "Densities of states are of both spins, and are converged to about 5%, except beside narrow peaks and in dips. Those at the Fermi level are averaged over about 0.1 eV, so beside a steep edge they take in its tail.", "The rest of the states lies in shells that aren't named, such as most elements' outer s, or in no orbital, as between the atoms. Most metals' empty p shells aren't projected on, so their neighbours' counts and shares take in part of that weight."], "structure": {"cell": {"a": 8.411, "b": 3.81, "c": 6.165}, "sites": [["Mg", "2a", 0, 0, 0], ["Mg", "2f", 0.25, 0.5, 0.3706], ["Ni", "2e", 0.25, 0, 0.7193], ["Ni", "4j", 0.0552, 0.5, 0.6867], ["Si", "2c", 0, 0, 0.5], ["Si", "2f", 0.25, 0.5, 0.9387]], "relaxed_in": "r²SCAN", "starting_structure": "a guess, made by putting other elements into a structure that a learned potential had relaxed, and scaling its cell"}, "values": {"filled_shells": {"Ni 3d": {"electrons_per_atom": 9.0, "centre_eV": -2.29, "lower_mark_eV": -4.1, "upper_mark_eV": -1.1}, "Si 3p": {"electrons_per_atom": 3.6, "centre_eV": -3.78, "lower_mark_eV": -6.0, "upper_mark_eV": -0.8}}, "states_at_the_fermi_level_per_eV_per_atom": 0.37, "mean_states_per_eV_per_atom_in_ranges_from_the_fermi_level": {"−1.5 to 0 eV": 0.82, "−0.3 to 0 eV": 0.39, "0 to 0.3 eV": 0.31, "0 to 1.5 eV": 0.32}, "shares_at_the_fermi_level_percent": {"Ni 3d": 48, "Si 3p": 33, "the rest": 18}, "states_at_the_fermi_level_per_eV_per_atom_of_its_element": {"Ni 3d": 0.42, "Si 3p": 0.44}}, "ground_state": {"method": "r²SCAN", "program": "our DFT code", "energy_above_hull_meV_per_atom": 60, "magnetic_order": "none"}, "notes_on_the_results": {"notes": ["Within 1.5 eV of the Fermi level the density of states, per eV and atom and averaged over about 0.1 eV, is highest (2.35) at −1.45 eV. It stays above half of that from −2.43 to −1.23 eV, which reaches beyond those 1.5 eV. Within 1.5 eV of the Fermi level it is lowest (0.27) at the upper end of that range."]}, "run_times": {"this_property": ["Our DFT code, r²SCAN single point with density of states (14 atoms, 270 k-points, 1,496-point k-mesh for the density of states): 32 s on 16 vCPUs (AMD EPYC)."]}}